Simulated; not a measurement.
{"formula": "Fr2KScF6", "space_group": "Fm-3m", "property": "relaxed structure and formation energy", "method": {"name": "r²SCAN", "program": "dft", "known_error": "On oxides and halides in our tests, it missed measured formation enthalpies by 0.07 eV per atom and volumes by 1% on average."}, "notes": ["A learned potential took the relaxation's first steps, and DFT finished it. No distortion of lower symmetry was looked for, except any that an order of spins or orbitals brings, so the crystal may be unstable against one.", "The values with spin–orbit coupling rest on a further run, with no atom moved. All the others leave it out.", "The hull is built from a list of measured and predicted phases of these elements, in the same method. Most of those were relaxed by a learned potential and then loosely by DFT, which in a few left the potential's cell as it was.", "Our list of phases has no other structure of this formula, so none was compared.", "Nearly all the compounds of Fr from which the hull is built are copies of like elements' compounds, so a missing competing phase is likelier than usual.", "Francium has no stable isotope, so this crystal is radioactive.", "The gap of a halide in r²SCAN is typically 25 to 35% too narrow, by our tests.", "With spin–orbit coupling a gap in r²SCAN is usually too narrow, so it needn't be nearer the real one than the gap without."], "structure": {"cell": {"a": 9.265}, "sites": [["Fr", "8c", 0.25, 0.25, 0.25], ["K", "4a", 0, 0, 0], ["Sc", "4b", 0.5, 0.5, 0.5], ["F", "24e", 0.2813, 0, 0]], "relaxed_in": "r²SCAN", "before_relaxation": {"source": "a guess, made by putting other elements into another crystal's structure, with its cell estimated from like compounds, by learned potentials and a fit to DFT's volumes", "space_group": "Fm-3m", "cell": {"a": 9.296}, "sites": [["Fr", "8c", 0.25, 0.25, 0.25], ["K", "4a", 0, 0, 0], ["Sc", "4b", 0.5, 0.5, 0.5], ["F", "24e", 0.2795, 0, 0]]}}, "values": {"formation_energy_eV_per_atom": -3.562, "energy_above_hull_meV_per_atom": 0, "band_gap_eV": 7.49, "gap_is_direct": false, "least_direct_gap_eV": 7.52, "density_g_per_cm3": 5.38, "volume_Å3_per_atom": 19.88, "magnetic_order": "none", "formation_energy_with_spin_orbit_eV_per_atom": -3.561, "band_gap_with_spin_orbit_eV": 7.32, "least_direct_gap_with_spin_orbit_eV": 7.33, "dimensions_of_bonding": 3, "is_polar": false, "nearest_neighbours_Å": {"Sc–F": 2.03, "K–F": 2.61, "Fr–F": 3.29}, "neighbours": {"Fr": "12 F at 3.29 Å [FrF₁₂ cuboctahedron]", "K": "6 F at 2.61 Å [KF₆ octahedron]", "Sc": "6 F at 2.03 Å [ScF₆ octahedron]", "F": "1 Sc at 2.03 Å, 1 K at 2.61 Å and 4 Fr at 3.29 Å"}, "lowest_mixture_of_other_formulas": [{"formula": "Fr3ScF6", "space_group": "P4/mnc", "share_of_atoms": 0.667, "formation_energy_eV_per_atom": -3.49, "structure_is_by_analogy": true}, {"formula": "K3ScF6", "space_group": "P2_1/c", "share_of_atoms": 0.333, "formation_energy_eV_per_atom": -3.566, "structure_is_by_analogy": true}], "energy_above_that_mixture_meV_per_atom": -46}, "notes_on_the_results": {"notes": ["The formation energy is relative to bcc Fr (a calculated form, as the solid has never been made), bcc K, hcp Sc (ferromagnetic in r²SCAN, unlike the real metal; the moments lower that metal by about 40 meV per Sc atom) and F₂ molecules.", "The relaxed crystal is itself among the listed phases, one built by analogy with a form of Cs₂KScF₆.", "No moments survive from a start with parallel spins.", "The band gap is indirect, from a point near k = (0.57, 0.57, 0) to Γ. The least direct gap lies at Γ. Here k is in the reciprocal axes of the conventional cell."]}, "run_times": {"relaxation_and_ground_state": ["The learned potential PET-MAD, first guess at the structure, which DFT may not use (10 atoms): 10 s on 4 vCPUs (Intel Xeon).", "r²SCAN single point, 3 runs (10 atoms): from 3 s (3×3×3 k-mesh) to 11 s (4×4×4 k-mesh, spin-polarised) on 4 vCPUs (AMD EPYC), summing to 19 s.", "r²SCAN relaxation (10 atoms, 4×4×4 k-mesh, 5 steps): 15 s on 4 vCPUs (AMD EPYC).", "r²SCAN single point with band energies, 2 runs (10 atoms, 4×4×4 k-mesh): 4 s (bands at 9 k-points) and 7 s (bands at 33 k-points) on 4 vCPUs (AMD EPYC).", "r²SCAN+SOC single point with band energies (10 atoms, 3×3×3 k-mesh, bands at 8 k-points): 19 s on 4 vCPUs (AMD EPYC).", "r²SCAN+SOC single point with band energies (10 atoms, 3×3×3 k-mesh, with a search for the band edges over many further k-points): 43 s on 16 vCPUs (Intel Xeon).", "Together these used 16 vCPU-minutes."]}}